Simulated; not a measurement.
{"formula": "Zr3Ti3Ga2Si", "space_group": "P-62m", "property": "orbital make-up of the electronic states", "method": {"name": "r²SCAN, with Löwdin's projections of the states", "program": "our DFT code", "known_error": "In our tests on 61 crystals, our DFT code and VASP agreed within 0.05 eV on a centre and 1 point on a share nine times in ten, but another choice of orbitals often changes a share by 10 to 60% of itself, and typically moves a centre by 0.1 eV, or by 0.3 for an early metal's d and 0.7 for a metal's p."}, "notes": ["Our DFT code projects the states on free atoms' orbitals, made orthogonal by Löwdin's method, and our own script averages over energy, so counts and shares are approximate.", "A shell's centre is the mean energy of the middle 80% of its filled states, over all its element's atoms, and its marks are the means around their 10% and 90% points. Its count includes its share of the bonds, so a formally empty shell has one too.", "Energies are from the Fermi level, and states are counted down to −17 eV. A shell may have gaps between its marks, so its centre is a mean and needn't be a level. Weight in a distant band can pull a mark far out, and the centre too.", "Densities of states are of both spins, and are converged to about 5%, except beside narrow peaks and in dips. Those at the Fermi level are averaged over about 0.1 eV, so beside a steep edge they take in its tail.", "The rest of the states lies in shells that aren't named, such as most elements' outer s, or in no orbital, as between the atoms. Most metals' empty p shells aren't projected on, so their neighbours' counts and shares take in part of that weight."], "caution": "The crystal's structure or ground state is in some doubt; see the notes after the results.", "values": {"filled_shells": {"Zr 4d": {"electrons_per_atom": 3.1, "centre_eV": -1.29, "lower_mark_eV": -4.5, "upper_mark_eV": -0.2}, "Ti 3d": {"electrons_per_atom": 2.8, "centre_eV": -1.13, "lower_mark_eV": -3.7, "upper_mark_eV": -0.2}, "Ga 4s": {"electrons_per_atom": 1.2, "centre_eV": -6.4, "lower_mark_eV": -7.3, "upper_mark_eV": -4.2}, "Ga 4p": {"electrons_per_atom": 2.6, "centre_eV": -1.77, "lower_mark_eV": -3.8, "upper_mark_eV": -0.6}, "Si 3p": {"electrons_per_atom": 3.2, "centre_eV": -2.74, "lower_mark_eV": -4.0, "upper_mark_eV": -1.2}}, "states_at_the_fermi_level_per_eV_per_atom": 0.84, "mean_states_per_eV_per_atom_in_ranges_from_the_fermi_level": {"−1.5 to 0 eV": 1.17, "−0.3 to 0 eV": 1.1, "0 to 0.3 eV": 0.68, "0 to 1.5 eV": 0.8}, "shares_at_the_fermi_level_percent": {"Ti 3d": 48, "Zr 4d": 39, "Ga 4p": 5, "Si 3p": 1, "the rest": 7}, "states_at_the_fermi_level_per_eV_per_atom_of_its_element": {"Zr 4d": 0.98, "Ti 3d": 1.21, "Ga 4s": 0.014, "Ga 4p": 0.2, "Si 3p": 0.081}}, "structure": {"cell": {"a": 7.161, "c": 3.7}, "sites": [["Zr", "3f", 0.3989, 0, 0], ["Ti", "3g", 0.7514, 0, 0.5], ["Ga", "2d", "1/3", "2/3", 0.5], ["Si", "1a", 0, 0, 0]], "relaxed_in": "r²SCAN", "starting_structure": "a guess, made by putting other elements into another crystal's structure, and relaxing or resizing it with learned potentials"}, "ground_state": {"method": "r²SCAN", "program": "our DFT code", "energy_above_hull_meV_per_atom": 0, "magnetic_order": "antiferromagnetic"}, "notes_on_the_results": {"notes": ["Within 1.5 eV of the Fermi level the density of states, per eV and atom and averaged over about 0.1 eV, is highest (1.89) at −0.60 eV. It stays above half of that from −0.83 to −0.08 eV. Within 1.5 eV of the Fermi level it is lowest (0.37) at +0.45 eV.", "The remaining notes are on the crystal's structure and ground state.", "Only some starts reach its moments, and DFT often gives such a metal moments that the real one lacks, so this one's may not be real."]}, "run_times": {"this_property": ["Our DFT code, r²SCAN single point with density of states (18 atoms, 6×6×6 k-mesh, 11×11×11 k-mesh for the density of states, spin-polarised): 3.0 min on 16 vCPUs (AMD EPYC)."]}}